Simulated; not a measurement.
{"series": "Adsorption of the disubstituted silanes, SiH2X2, on β-Si₃N₄(0001) with 6.0 NH₂ and 6.0 NH per nm²", "what_changes": "the group X", "about": "These values are gathered from the members' own records, and the series may have further members that aren't given here. A pair of members is compared in the methods that have both. The methods disagree on it if two put it in opposite orders, each by more than any stated margin, and it's otherwise too close to tell if one is within that margin. Signs are counted likewise. A percentage is null where the mean size is within the margin. Agreement between methods doesn't show that they're right.", "quantities": [{"quantity": "adsorption energy, in eV", "methods_and_checks": ["Plane-wave PAW DFT, with one adsorbate in a periodic slab's cell. A learned potential proposed the poses, r²SCAN+rVV10 relaxed the best, and the other functionals took its lowest structure, which they relaxed again on metals and left as it was elsewhere, so another form may be lower in them. Each value is for the lowest structure found in which the adsorbate stays whole, counted from the clean slab and the free adsorbate, and is negative for binding. A member that reacted in every start, or in effect in its lowest structure, is missing. Reactions weren't searched for and no barrier was calculated, so a member with no remark on a lower product may be only metastable too. Members can also differ in their cell, as each one's coverage shows, and unlike surfaces in their slab's thickness and in how fully they're ended."], "members": [{"member": "SiH2Cl2", "note": "0.7 per nm²; no bond to the surface; its class is unchecked against measurements", "r²SCAN+rVV10": -0.57, "rev-vdW-DF2": -0.46, "RPBE-D3": -0.57, "HSE06-D3": -0.66, "ωB97M-V": -0.65}, {"member": "SiH2I2", "note": "0.7 per nm²; Si bonded to the surface's N at 1.97 Å, hydrogen-bonded; its class is unchecked against measurements", "r²SCAN+rVV10": -0.68, "rev-vdW-DF2": -0.55, "RPBE-D3": -0.65, "HSE06-D3": -0.89, "ωB97M-V": -0.71}, {"member": "SiH2(NMe2)2", "note": "0.7 per nm²; no bond to the surface; its class is unchecked against measurements", "r²SCAN+rVV10": -0.55, "rev-vdW-DF2": -0.46, "RPBE-D3": -0.58, "HSE06-D3": -0.59, "ωB97M-V": -0.6}, {"member": "SiH2(NEt2)2", "note": "0.7 per nm²; hydrogen-bonded; its class is unchecked against measurements", "r²SCAN+rVV10": -0.74, "rev-vdW-DF2": -0.62, "RPBE-D3": -0.75, "HSE06-D3": -0.78, "ωB97M-V": -0.8}, {"member": "SiH2(NHtBu)2", "note": "0.7 per nm²; hydrogen-bonded; its class is unchecked against measurements", "r²SCAN+rVV10": -0.72, "rev-vdW-DF2": -0.62, "RPBE-D3": -0.77, "HSE06-D3": -0.8, "ωB97M-V": -0.78}], "agreement": {"margin": 0.05, "all methods": {"on_each_member's_sign": {"agree": 5, "disagree": 0}, "on_each_pair's_order": {"agree": 6, "disagree": 2, "too_close_to_tell": 2}}, "rev-vdW-DF2 against r²SCAN+rVV10": {"on_each_member's_sign": {"agree": 5, "disagree": 0}, "on_each_pair's_order": {"agree": 7, "disagree": 0, "too_close_to_tell": 3}, "mean_difference": 0.11, "mean_absolute_difference_as_percent_of_the_mean_size": 16.9, "mean_absolute_difference_in_changes_between_members_as_percent_of_their_mean_size": 18.9}, "RPBE-D3 against r²SCAN+rVV10": {"on_each_member's_sign": {"agree": 5, "disagree": 0}, "on_each_pair's_order": {"agree": 7, "disagree": 0, "too_close_to_tell": 3}, "mean_difference": -0.012, "mean_absolute_difference_as_percent_of_the_mean_size": 3.7, "mean_absolute_difference_in_changes_between_members_as_percent_of_their_mean_size": 35.8}, "HSE06-D3 against r²SCAN+rVV10": {"on_each_member's_sign": {"agree": 5, "disagree": 0}, "on_each_pair's_order": {"agree": 6, "disagree": 1, "too_close_to_tell": 3}, "mean_difference": -0.092, "mean_absolute_difference_as_percent_of_the_mean_size": 14.1, "mean_absolute_difference_in_changes_between_members_as_percent_of_their_mean_size": 73.6}, "ωB97M-V against r²SCAN+rVV10": {"on_each_member's_sign": {"agree": 5, "disagree": 0}, "on_each_pair's_order": {"agree": 7, "disagree": 0, "too_close_to_tell": 3}, "mean_difference": -0.056, "mean_absolute_difference_as_percent_of_the_mean_size": 8.6, "mean_absolute_difference_in_changes_between_members_as_percent_of_their_mean_size": 20.8}}}]}